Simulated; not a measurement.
{"formula": "LaPtF7", "space_group": "P2_1/c", "property": "Bader charges", "method": {"name": "r²SCAN, with Bader's analysis of the density", "program": "our DFT code", "known_error": "In our tests on over 100 crystals, our DFT code's and VASP's mean charges of an element differed by 0.01 e in the median, and by about 0.3 e at most, in perchlorates, where our DFT code's match a calculation with all the electrons."}, "notes": ["Sites are numbered by element in the order of the structure's list, and are given only where an element's atoms differ by 0.05 e or more.", "A Bader charge is not an oxidation state: in a salt it's usually smaller, and in an alloy it also counts how the atoms share the space.", "Our own script averages the atoms' charges, and gives any maximum of the density on a bond between two like atoms of a non-metal or metalloid to those atoms.", "The values leave out spin–orbit coupling.", "The remaining notes are on the crystal's structure and ground state.", "In our tests on compounds of Rh, Ir, Pd, Pt or Au with oxygen or a halogen, the gap in r²SCAN was typically 30 to 50% narrower than HSE06's, which may itself be too wide.", "With spin–orbit coupling a gap in r²SCAN is usually too narrow, so it needn't be nearer the real one than the gap without."], "caution": "The crystal's structure or ground state is in some doubt; see the notes after the results.", "structure": {"cell": {"a": 9.257, "b": 5.623, "c": 12.416, "beta": 118.45}, "sites": [["La", "4e", 0.1896, 0.2387, 0.2637], ["Pt", "4e", 0.2732, 0.7441, 0.0421], ["F", "4e", 0.0353, 0.7429, 0.9519], ["F", "4e", 0.0376, 0.608, 0.7303], ["F", "4e", 0.2608, 0.5644, 0.1707], ["F", "4e", 0.2717, 0.0337, 0.1262], ["F", "4e", 0.2799, 0.0495, 0.4624], ["F", "4e", 0.2893, 0.5728, 0.4159], ["F", "4e", 0.489, 0.2364, 0.3645]], "relaxed_in": "r²SCAN", "starting_structure": "a guess, made by putting other elements into another crystal's structure, and relaxing or resizing it with learned potentials"}, "values": {"mean_charges_e": {"La": 2.44, "Pt": 2.1, "F": -0.65}, "charges_of_unlike_sites_e": {"F1": -0.62, "F2": -0.77, "F3": -0.63, "F4": -0.62, "F5": -0.63, "F6": -0.62, "F7": -0.63}, "mean_basin_volumes_Å3": {"La": 17.8, "Pt": 12.2, "F": 15.1}}, "ground_state": {"method": "r²SCAN", "program": "our DFT code", "energy_above_hull_meV_per_atom": 0, "magnetic_order": "none"}, "notes_on_the_results": {"notes": ["The basins leave out 5% of the cell, where the density is under 0.001 electrons per bohr³.", "The remaining notes are on the crystal's structure and ground state.", "The ground state's band edges weren't searched for again with spin–orbit coupling, so its gap with that may be too wide."]}, "run_times": {"this_property": ["Our DFT code, r²SCAN single point with Bader charges (36 atoms, 72 k-points): 25 s on 16 vCPUs (AMD EPYC)."]}}